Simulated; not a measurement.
{"material": "P4₂/mnm SnO₂(100) on Fm-3m TmN(100)", "family": "junctions of semiconductors and insulators", "design": {"substrate": "TmN", "film": "SnO2", "fit": 1}, "method": "One abrupt interface between two stoichiometric slabs in vacuum, at 0 K, with the film strained to the substrate. Indices are on the axes of each space group's standard setting. Each crystal was relaxed beforehand in r²SCAN+rVV10 in VASP. The learned potential PET-MAD ranked its faces and endings, and with D3 chose the arrangement, and but for magnetic metals and some other magnets set the film's thinning and inner displacements and each slab's far face, which DFT holds as they are. r²SCAN+rVV10 in our DFT code (PAW, 480 eV, dipole correction) relaxed up to 6 Å on each side of the interface, and the same atoms of each slab alone, for up to three pairs of endings. The values are those of the pair with the highest work of separation less the cost of its two cuts, which is the potential's less what the bare slabs gain in DFT. Band edges are those of the unstrained bulk crystals in HSE06, plus any spin–orbit shift from r²SCAN in VASP, lined up by the atoms' potentials in each slab's middle, and followed to the interface along any field there.", "check_against_measurements": {"summary": "The valence offsets were compared with published measurements on 103 pairs, whatever face was measured, and the conduction offsets on 40, many of them derived from measured gaps. They were 0.91 and 0.93 eV off (root mean square). Half of the valence offsets were within 0.38 eV, but 19 missed by over 1 eV, and the worst by 3.9 eV. Sorted afterwards, those with a face that is said to be made neutral by a partly filled plane, or with a warning of a field, did no better than predicting no change, and those with a gap of over 6 eV were about 1.2 eV off. The work and the dipole are unchecked. About a fifth of the library was added after this comparison: most of its magnets, ordered alloys and semimetals, every crystal of over 24 atoms, and those with Pr, Nd or a noble gas.", "properties": {"valence offset": {"bar": "missed, with a mean error in a change of 0.92 eV, against a bar of 0.35 and 1.76 for predicting no change", "least_change_taken_as_resolved": "0.95 eV"}, "conduction offset": {"bar": "missed, with a mean error in a change of 0.70 eV, against a bar of 0.35 and 1.42 for predicting no change", "least_change_taken_as_resolved": "0.95 eV"}}}, "known_limit": "Where our DFT code holds a lanthanide's 4f shell in the core, it uses pslibrary's PAW files with an added f projector. That projector was set by agreement with VASP, so a repeat in VASP isn't wholly independent.", "warnings": ["The 4f electrons of Tm are held in the core, as for a trivalent atom, by pslibrary's PAW files with an added f projector that was set by agreement with VASP.", "Nothing tests how far the two crystals would react in time, or whether this interface could be grown. Other faces, endings or oxygen contents can give very different values."], "caution": "Some of these results are doubtful; see the notes after them.", "substrate": {"formula": "TmN", "space_group": "Fm-3m", "lattice_lengths_A": [4.776, 4.776, 4.776], "face": "(100)", "cells_in_the_ending": 1, "outer_planes_before_relaxing": "TmN, TmN at 2.4 Å", "on_the_relaxed_bare_face": "each element's outermost atom lies at a depth of 0.0 Å for Tm and 0.0 Å for N", "hse06_gap_eV": 0.94, "r2scan_rvv10_gap_without_spin_orbit_coupling_eV": 0.48, "spin_orbit_coupling_included": true, "bare_ionisation_energy_eV": 4.01, "bare_electron_affinity_eV": 3.08}, "film": {"formula": "SnO2", "space_group": "P4_2/mnm", "lattice_lengths_A": [4.752, 4.752, 3.205], "face": "(100)", "cells_in_the_ending": 1, "outer_planes_before_relaxing": "O, Sn at 0.9 Å, O at 1.8 Å, O at 2.4 Å", "on_the_relaxed_bare_face": "each element's outermost atom lies at a depth of 0.0 Å for O and 1.0 Å for Sn", "note": "The lattice lengths are the unstrained crystal's, and the bare levels the strained film's.", "hse06_gap_eV": 2.85, "r2scan_rvv10_gap_without_spin_orbit_coupling_eV": 1.75, "spin_orbit_coupling_included": true, "bare_ionisation_energy_eV": 9.32, "bare_electron_affinity_eV": 6.46}, "fit": "3 cells of SnO₂(100) on 4 of TmN(100), with [010] along [001], in 45.6 Å² and 152 atoms; the film is strained by +0.5% and −0.6% in the plane and +0.1% along its normal", "values": {"valence_offset_eV": -3.22, "conduction_offset_eV": -1.3, "work_of_separation_J_per_m2": 0.95, "shortest_distance_across_A": 2.37, "interface_dipole_eV": 2.08, "alignment": "a broken gap (type III), with the lower conduction edge in SnO₂ and the higher valence edge in TmN"}, "standard_errors": {"valence_offset_eV": 0.2, "conduction_offset_eV": 0.2, "interface_dipole_eV": 0.2}, "definitions": {"valence_offset_eV": "The film's valence edge less the substrate's.", "conduction_offset_eV": "The film's conduction edge less the substrate's.", "work_of_separation_J_per_m2": "The energy to part the interface into two relaxed slabs, with the film still strained.", "shortest_distance_across_A": "The shortest distance between an atom of the substrate and one of the film.", "interface_dipole_eV": "How far joining raises the film's levels against the substrate's, from where a common vacuum level puts them.", "standard_errors": "Rough allowances for tied endings, a field in a slab, charge in r²SCAN's bands or a semimetal's gap on the k-mesh. They aren't statistical, and leave out the method's own error."}, "search": ["the learned potential PET-MAD, with D3's dispersion, relaxed 32 placings, and has a work of separation of 1.29 J/m² for this one", "TmN ends, before relaxing and in one cell of its face, in TmN, TmN at 2.4 Å", "SnO₂ ends, before relaxing and in one cell of its face, in O, Sn at 0.9 Å, O at 1.8 Å, O at 2.4 Å", "the potential has no spin, and was given Y in place of Tm"], "other_endings": [], "bonding": "shortest distance across 2.37 Å (O–Tm, the film's atom first); contacts within 1.17 times their covalent radii and 0.7 Å of both atoms' shortest: O–Tm 6.6 per nm² at 2.37–2.39 Å, Sn–Tm 2.2 per nm² at 3.55 Å", "structure": {"cell_A": [[3.377, 3.377, 0.0], [-6.755, 6.755, 0.0], [0.0, 0.0, 57.6]], "symbols": "Tm N Tm N Tm N Tm N Tm N Tm N Tm N Tm N Tm N Tm N Tm N Tm N Tm N Tm N Tm N Tm N Tm N Tm N Tm N Tm N Tm N Tm N Tm N Tm N Tm N Tm N Tm N Tm N Tm N Tm N Tm N Tm N Tm N Tm N Tm N Tm N Tm N Tm N Tm N Tm N O Sn O O Sn O O Sn O O Sn O O Sn O O Sn O O Sn O O Sn O O Sn O O Sn O O Sn O O Sn O O Sn O O Sn O O Sn O O Sn O O Sn O O Sn O O Sn O O Sn O O Sn O O Sn O O Sn O O Sn O", "substrate_atoms": 80, "positions_from_the_learned_potential_A": [[-1.69, 5.06, 7.28], [-0.0, 6.75, 7.33], [-3.38, 3.38, 9.7], [-1.69, 5.07, 9.68], [-1.69, 5.07, 12.19], [-3.38, 3.38, 12.19], [-3.38, 3.38, 14.58], [-1.69, 5.07, 14.58], [-1.69, 5.07, 16.97], [-3.38, 3.38, 16.97], [-3.38, 3.38, 19.36], [-1.69, 5.07, 19.36], [-1.69, 5.07, 21.75], [-3.38, 3.38, 21.75], [-3.38, 3.38, 24.13], [-1.69, 5.07, 24.13], [-1.69, 5.06, 26.66], [-0.01, 6.74, 26.59], [-0.02, 6.74, 29.16], [-1.75, 5.01, 28.93], [-1.69, 8.44, 7.28], [-3.38, 6.75, 7.33], [-3.38, 6.75, 9.7], [-1.69, 8.44, 9.68], [-1.69, 8.44, 12.19], [-3.38, 6.76, 12.19], [-3.38, 6.76, 14.58], [-1.69, 8.44, 14.58], [-1.69, 8.44, 16.97], [-3.38, 6.76, 16.97], [-3.38, 6.76, 19.36], [-1.69, 8.44, 19.36], [-1.69, 8.44, 21.75], [-3.38, 6.76, 21.75], [-3.38, 6.76, 24.13], [-1.69, 8.44, 24.13], [-5.05, 5.05, 26.65], [-3.38, 6.77, 26.57], [-3.39, 6.78, 29.23], [-5.04, 5.1, 28.98], [-5.07, 8.44, 7.28], [3.37, 3.38, 7.33], [-6.75, 6.75, 9.7], [1.69, 1.69, 9.68], [1.69, 1.69, 12.19], [0.0, 0.0, 12.19], [0.0, 0.0, 14.58], [1.69, 1.69, 14.58], [1.69, 1.69, 16.97], [0.0, 0.0, 16.97], [0.0, 0.0, 19.36], [1.69, 1.69, 19.36], [1.69, 1.69, 21.75], [0.0, 0.0, 21.75], [0.0, 0.0, 24.13], [1.69, 1.69, 24.13], [-5.06, 8.45, 26.63], [3.37, 3.38, 26.64], [0.0, 0.0, 29.01], [1.68, 1.68, 28.92], [1.69, 5.06, 7.28], [-0.0, 3.38, 7.33], [0.0, 3.38, 9.7], [1.69, 5.07, 9.68], [-1.69, 1.69, 12.19], [0.0, 3.38, 12.19], [0.0, 3.38, 14.58], [-1.69, 1.69, 14.58], [-1.69, 1.69, 16.97], [0.0, 3.38, 16.97], [0.0, 3.38, 19.36], [-1.69, 1.69, 19.36], [-1.69, 1.69, 21.75], [0.0, 3.38, 21.75], [0.0, 3.38, 24.13], [-1.69, 1.69, 24.13], [-1.7, 1.71, 26.65], [0.01, 3.38, 26.57], [0.03, 3.37, 29.23], [-1.66, 1.72, 28.98], [-6.22, 7.29, 50.32], [-0.17, 2.08, 49.28], [-5.02, 8.49, 48.42], [2.25, 4.5, 47.77], [2.69, 2.69, 46.88], [0.9, 3.15, 45.96], [0.34, 0.34, 45.43], [-0.13, 2.12, 44.51], [1.64, 1.65, 43.57], [2.2, 4.46, 43.06], [2.68, 2.68, 42.13], [0.91, 3.16, 41.19], [-6.41, 7.1, 40.68], [-0.13, 2.12, 39.75], [1.64, 1.65, 38.81], [2.2, 4.46, 38.31], [2.68, 2.68, 37.37], [0.92, 3.18, 36.37], [0.33, 0.33, 35.86], [-0.13, 2.12, 34.99], [1.64, 1.64, 34.02], [-1.06, 1.13, 33.39], [-4.18, 9.32, 32.52], [0.95, 3.35, 31.51], [-1.72, 2.78, 50.32], [-2.42, 4.33, 49.28], [-0.51, 3.99, 48.42], [-0.01, 6.75, 47.77], [0.43, 4.94, 46.88], [-1.35, 5.4, 45.96], [-1.91, 2.59, 45.43], [-2.38, 4.37, 44.51], [-0.61, 3.9, 43.57], [-0.05, 6.71, 43.06], [0.43, 4.94, 42.13], [-1.34, 5.41, 41.19], [-1.91, 2.59, 40.68], [-2.38, 4.37, 39.75], [-0.61, 3.9, 38.81], [-0.05, 6.71, 38.31], [0.43, 4.94, 37.37], [-1.31, 5.44, 36.39], [-1.9, 2.58, 35.89], [-2.37, 4.38, 35.05], [-0.65, 3.88, 33.97], [-0.05, 6.71, 33.67], [0.45, 4.96, 32.67], [-0.75, 6.01, 31.39], [-3.97, 5.04, 50.32], [-4.67, 6.59, 49.28], [-2.77, 6.24, 48.42], [-2.26, 9.0, 47.77], [-1.82, 7.19, 46.88], [-3.61, 7.65, 45.96], [-4.16, 4.84, 45.43], [-4.64, 6.62, 44.51], [-2.86, 6.15, 43.57], [-2.3, 8.96, 43.06], [-1.82, 7.19, 42.13], [-3.6, 7.66, 41.19], [-4.16, 4.84, 40.68], [-4.64, 6.62, 39.75], [-2.86, 6.15, 38.81], [-2.3, 8.96, 38.31], [-1.82, 7.19, 37.37], [-3.58, 7.68, 36.37], [-4.18, 4.86, 35.89], [-4.64, 6.62, 34.99], [-2.88, 6.1, 33.97], [-5.63, 5.69, 33.39], [-1.8, 7.21, 32.67], [-3.41, 7.7, 31.51]], "relaxed_positions_A": [[-1.69, 5.06, 7.28], [-0.0, 6.75, 7.33], [-3.38, 3.38, 9.7], [-1.69, 5.07, 9.68], [-1.69, 5.07, 12.19], [-3.38, 3.38, 12.19], [-3.38, 3.38, 14.58], [-1.69, 5.07, 14.58], [-1.69, 5.07, 16.97], [-3.38, 3.38, 16.97], [-3.38, 3.38, 19.36], [-1.69, 5.07, 19.36], [-1.69, 5.07, 21.75], [-3.38, 3.38, 21.75], [-3.38, 3.38, 24.13], [-1.69, 5.07, 24.13], [-1.69, 5.06, 26.54], [-0.02, 6.74, 26.52], [-0.01, 6.74, 28.94], [-1.76, 5.0, 28.77], [-1.69, 8.44, 7.28], [-3.38, 6.75, 7.33], [-3.38, 6.75, 9.7], [-1.69, 8.44, 9.68], [-1.69, 8.44, 12.19], [-3.38, 6.76, 12.19], [-3.38, 6.76, 14.58], [-1.69, 8.44, 14.58], [-1.69, 8.44, 16.97], [-3.38, 6.76, 16.97], [-3.38, 6.76, 19.36], [-1.69, 8.44, 19.36], [-1.69, 8.44, 21.75], [-3.38, 6.76, 21.75], [-3.38, 6.76, 24.13], [-1.69, 8.44, 24.13], [-5.05, 5.05, 26.54], [-3.38, 6.76, 26.5], [-3.4, 6.78, 29.01], [-5.05, 5.09, 28.82], [-5.07, 8.44, 7.28], [3.37, 3.38, 7.33], [-6.75, 6.75, 9.7], [1.69, 1.69, 9.68], [1.69, 1.69, 12.19], [0.0, 0.0, 12.19], [0.0, 0.0, 14.58], [1.69, 1.69, 14.58], [1.69, 1.69, 16.97], [0.0, 0.0, 16.97], [0.0, 0.0, 19.36], [1.69, 1.69, 19.36], [1.69, 1.69, 21.75], [0.0, 0.0, 21.75], [0.0, 0.0, 24.13], [1.69, 1.69, 24.13], [-5.06, 8.45, 26.52], [3.38, 3.38, 26.54], [0.01, 0.01, 28.81], [1.68, 1.68, 28.77], [1.69, 5.06, 7.28], [-0.0, 3.38, 7.33], [0.0, 3.38, 9.7], [1.69, 5.07, 9.68], [-1.69, 1.69, 12.19], [0.0, 3.38, 12.19], [0.0, 3.38, 14.58], [-1.69, 1.69, 14.58], [-1.69, 1.69, 16.97], [0.0, 3.38, 16.97], [0.0, 3.38, 19.36], [-1.69, 1.69, 19.36], [-1.69, 1.69, 21.75], [0.0, 3.38, 21.75], [0.0, 3.38, 24.13], [-1.69, 1.69, 24.13], [-1.71, 1.71, 26.54], [0.01, 3.38, 26.5], [0.02, 3.35, 29.01], [-1.67, 1.7, 28.82], [-6.21, 7.29, 50.01], [-0.16, 2.09, 48.97], [-5.01, 8.5, 48.1], [2.25, 4.5, 47.46], [2.69, 2.69, 46.56], [0.91, 3.16, 45.65], [0.35, 0.35, 45.11], [-0.12, 2.13, 44.19], [1.65, 1.65, 43.26], [2.21, 4.47, 42.75], [2.69, 2.69, 41.81], [0.92, 3.16, 40.88], [-6.4, 7.1, 40.37], [-0.12, 2.13, 39.44], [1.65, 1.65, 38.5], [2.21, 4.47, 37.99], [2.69, 2.69, 37.06], [0.91, 3.17, 36.1], [0.34, 0.34, 35.58], [-0.13, 2.12, 34.66], [1.67, 1.67, 33.74], [-1.07, 1.13, 33.09], [-4.21, 9.3, 32.16], [0.83, 3.29, 31.26], [-1.71, 2.79, 50.01], [-2.41, 4.34, 48.97], [-0.51, 3.99, 48.1], [0.0, 6.76, 47.46], [0.44, 4.95, 46.56], [-1.35, 5.41, 45.65], [-1.9, 2.6, 45.11], [-2.38, 4.38, 44.19], [-0.6, 3.9, 43.26], [-0.04, 6.72, 42.75], [0.44, 4.94, 41.81], [-1.34, 5.41, 40.88], [-1.9, 2.6, 40.37], [-2.38, 4.38, 39.44], [-0.6, 3.9, 38.5], [-0.04, 6.72, 37.99], [0.44, 4.94, 37.06], [-1.33, 5.43, 36.13], [-1.88, 2.59, 35.62], [-2.37, 4.39, 34.74], [-0.63, 3.92, 33.72], [-0.04, 6.72, 33.38], [0.46, 4.97, 32.36], [-0.72, 6.04, 31.08], [-3.96, 5.04, 50.01], [-4.66, 6.59, 48.97], [-2.76, 6.25, 48.1], [-2.25, 9.01, 47.46], [-1.81, 7.2, 46.56], [-3.6, 7.66, 45.65], [-4.16, 4.85, 45.11], [-4.63, 6.63, 44.19], [-2.85, 6.15, 43.26], [-2.29, 8.97, 42.75], [-1.81, 7.19, 41.81], [-3.59, 7.67, 40.88], [-4.15, 4.85, 40.37], [-4.63, 6.63, 39.44], [-2.85, 6.15, 38.5], [-2.29, 8.97, 37.99], [-1.81, 7.19, 37.06], [-3.59, 7.67, 36.1], [-4.17, 4.88, 35.62], [-4.64, 6.63, 34.66], [-2.84, 6.13, 33.72], [-5.63, 5.68, 33.09], [-1.79, 7.21, 32.36], [-3.46, 7.58, 31.26]], "largest_force_eV_per_A": 0.027}, "notes_on_the_results": {"warnings": ["The slab of SnO₂ carries a field, by which its levels are put 0.18 eV lower at the interface than in its middle. The values are less sure for that.", "In r²SCAN's narrower gaps the two crystals' bands overlap, so charge that passes between them may make the offsets too small."]}, "run_times": ["structure search with the learned potential PET-MAD and D3 (152 atoms): 312 s on 16 vCPUs (AMD EPYC).", "r²SCAN+rVV10 potentials and edges of a bulk crystal in our DFT code, 2 runs (2 to 6 atoms): 4 to 6 s each on 16 vCPUs (AMD EPYC, Intel Xeon).", "HSE06 band edges of a bulk crystal in our DFT code (2 atoms): 7 s on 16 vCPUs (AMD EPYC).", "HSE06 band edges of a bulk crystal in our DFT code (6 atoms): 5 s on 16 vCPUs (AMD EPYC).", "r²SCAN+rVV10 relaxation of a slab in our DFT code, 3 runs (72 to 152 atoms): 63 to 1,625 s each on 16 vCPUs (Intel Xeon).", "r²SCAN+rVV10 single point of a slab in our DFT code, 3 runs (72 to 152 atoms): 78 to 205 s each on 16 vCPUs (Intel Xeon)."]}